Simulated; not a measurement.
{"material": "I4/mmm WSi₂(110) on P-3m1 Bi₄GeTe₇(0001)", "family": "metals on semiconductors and insulators", "design": {"substrate": "Bi4GeTe7", "film": "WSi2", "fit": 1}, "method": "Our DFT code. r²SCAN+rVV10 with PAW at 480 eV and a dipole correction, on two stoichiometric slabs that meet at one interface, in vacuum. A metal's slab is about 12 Å thick, and another's about 18 to 22 Å, or less in the densest crystals. The learned potential PET-MAD, with D3, thins the strained film, relaxes each slab's far face, and searches the placings of a few stored endings. It moves a magnetic metal, and some other magnets, only as a whole, and those thin as a usual metal does. For up to three pairs of endings, DFT then relaxes up to 6 Å on each side of the interface, with the rest of the film rigid, and the same atoms of each slab alone. The values are those of the pair with the highest work of separation less the cost of its two cuts, which is the potential's less what the bare slabs gain in DFT. Band edges are the unstrained bulk crystals' in HSE06, plus spin–orbit shifts from r²SCAN in VASP where an element is as heavy as Cu (in a magnet, only with Se, Br, Te or I). They are lined up by the atoms' potentials in each slab's middle, and followed to the interface along any field there. Where a metal's carriers enter r²SCAN's own bands, they are read just behind the relaxed atoms. The crystals were relaxed once beforehand in VASP's r²SCAN+rVV10, and PET-MAD ranked their faces.", "check_against_measurements": {"summary": "The barriers were compared with published measurements on 249 pairs, whatever face was measured and with a pair's two barriers related by its measured gap, and were 0.45 eV off for electrons and 0.53 for holes (root mean square), with the largest misses on wide gaps. Their differences between two substrates under one metal beat predicting none, though for electrons only narrowly without the gaps of over 5 eV, but those between two metals on one substrate didn't: they were 0.44 eV off against 0.38, though 70% of those measured at 0.2 eV or more had the right sign. The works were compared with those of 62 pairs, mostly from liquid drops on ceramics or glass and then raised by 28% (the median by which the solid metals' calculated surface energies exceed their liquids' measured surface tensions), and were 0.76 J/m² too high on average, most of all on nitrides, SiC and diamond, and their differences were worse than predicting none (1.04 against 0.54 J/m²). The dipole is unchecked. Where two metals' barriers were calculated to differ by 0.65 eV or more, the measured difference was typically a third of that, so a ranking of metals is the calculation's, and may not hold in real contacts. The 25 electron barriers that were calculated at 0.6 eV or less, with 1.5 eV or more for holes, were 0.5 eV too low on average. About a fifth of the library was added after this comparison: most of its magnets, ordered alloys and semimetals, every crystal of over 24 atoms, and those with Pr, Nd or a noble gas. Eleven electron barriers with those metals, seven of them Cr's, were then 0.77 eV off, or 0.43 without Cr on BN, which was 2.2 eV too low. Three more were stopped unfinished.", "properties": {"electron barrier": {"bar": "missed, with an error in a change of substrate of 0.63 eV, against a bar of 0.40 and 1.31 for predicting no change", "least_change_taken_as_resolved": "0.65 eV"}, "hole barrier": {"bar": "missed, with an error in a change of substrate of 0.80 eV, against a bar of 0.40 and 1.71 for predicting no change", "least_change_taken_as_resolved": "0.8 eV"}}, "failed": {"a barrier's change between two metals on one substrate": "an error of 0.44 eV, against a bar of 0.40 and 0.38 for predicting no change", "work of separation": "an error in a change of 1.04 J/m², against a bar of 0.45 and 0.54 for predicting no change"}}, "known_limit": "Against measurements of liquid metals on crystals with a gap, this method's works of separation did worse than predicting no change. They are those of ideal, clean faces, and can be many times the measured ones, above all on diamond, SiC and nitrides.", "no_result": "The band edges of bulk Bi₄GeTe₇ couldn't be calculated, so no DFT was run on the interface. The electrons did not reach self-consistency.", "run_times": ["structure search with the learned potential PET-MAD and D3 (30 atoms): 85 s on 16 vCPUs (AMD EPYC).", "r²SCAN+rVV10 potentials and edges of a bulk crystal in our DFT code (12 atoms): 7 s on 16 vCPUs (AMD EPYC).", "HSE06 band edges of a bulk crystal in our DFT code (12 atoms): 29 s on 16 vCPUs (AMD EPYC).", "a step, with no result: 416 s on 16 vCPUs (AMD EPYC)."]}